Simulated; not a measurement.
{"formula": "ScV4Al8", "space_group": "I4/mmm", "property": "orbital make-up of the electronic states", "method": {"name": "r²SCAN, with Löwdin's projections of the states", "program": "our DFT code", "known_error": "In our tests on 61 crystals, our DFT code and VASP agreed within 0.05 eV on a centre and 1 point on a share nine times in ten, but another choice of orbitals often changes a share by 10 to 60% of itself, and typically moves a centre by 0.1 eV, or by 0.3 for an early metal's d and 0.7 for a metal's p."}, "notes": ["Our DFT code projects the states on free atoms' orbitals, made orthogonal by Löwdin's method, and our own script averages over energy, so counts and shares are approximate.", "A shell's centre is the mean energy of the middle 80% of its filled states, over all its element's atoms, and its marks are the means around their 10% and 90% points. Its count includes its share of the bonds, so a formally empty shell has one too.", "Energies are from the Fermi level, and states are counted down to −17 eV. A shell may have gaps between its marks, so its centre is a mean and needn't be a level. Weight in a distant band can pull a mark far out, and the centre too.", "Densities of states are of both spins, and are converged to about 5%, except beside narrow peaks and in dips. Those at the Fermi level are averaged over about 0.1 eV, so beside a steep edge they take in its tail.", "The rest of the states lies in shells that aren't named, such as most elements' outer s, or in no orbital, as between the atoms. Most metals' empty p shells aren't projected on, so their neighbours' counts and shares take in part of that weight.", "The d shell of Sc is wide enough to take in part of the neighbours' states, so its weight in the filled states and at the Fermi level can be too high."], "caution": "The crystal's structure or ground state is in some doubt; see the notes after the results.", "structure": {"cell": {"a": 8.965, "c": 5.329}, "sites": [["Sc", "2a", 0, 0, 0], ["V", "8f", 0.25, 0.25, 0.25], ["Al", "8i", 0.3247, 0, 0], ["Al", "8j", 0.2753, 0.5, 0]], "relaxed_in": "r²SCAN", "starting_structure": "a guess, made by putting other elements into another crystal's structure, and relaxing or resizing it with learned potentials"}, "values": {"filled_shells": {"Sc 3d": {"electrons_per_atom": 1.8, "centre_eV": -1.53, "lower_mark_eV": -4.7, "upper_mark_eV": -0.4}, "V 3d": {"electrons_per_atom": 4.0, "centre_eV": -1.44, "lower_mark_eV": -3.6, "upper_mark_eV": -0.5}, "Al 3p": {"electrons_per_atom": 2.3, "centre_eV": -3.07, "lower_mark_eV": -6.9, "upper_mark_eV": -0.8}}, "states_at_the_fermi_level_per_eV_per_atom": 0.24, "mean_states_per_eV_per_atom_in_ranges_from_the_fermi_level": {"−1.5 to 0 eV": 0.84, "−0.3 to 0 eV": 0.34, "0 to 0.3 eV": 0.24, "0 to 1.5 eV": 0.49}, "shares_at_the_fermi_level_percent": {"V 3d": 49, "Al 3p": 31, "Sc 3d": 10, "the rest": 11}, "states_at_the_fermi_level_per_eV_per_atom_of_its_element": {"Sc 3d": 0.31, "V 3d": 0.38, "Al 3p": 0.12}}, "ground_state": {"method": "r²SCAN", "program": "our DFT code", "energy_above_hull_meV_per_atom": 62, "magnetic_order": "antiferromagnetic"}, "notes_on_the_results": {"notes": ["Within 1.5 eV of the Fermi level the density of states, per eV and atom and averaged over about 0.1 eV, is highest (1.37) at −0.85 eV. It stays above half of that from −1.78 to −0.43 eV, which reaches beyond those 1.5 eV. Within 1.5 eV of the Fermi level it is lowest (0.20) at +0.10 eV.", "The remaining notes are on the crystal's structure and ground state.", "Only some starts reach its moments, and DFT often gives such a metal moments that the real one lacks, so this one's may not be real."]}, "run_times": {"this_property": ["Our DFT code, r²SCAN single point with density of states (26 atoms, 112 k-points, 832-point k-mesh for the density of states, spin-polarised): 37 s on 16 vCPUs (AMD EPYC)."]}}